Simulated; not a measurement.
{"formula": "K2HgBr4", "space_group": "Pbam", "property": "orbital make-up of the electronic states", "method": {"name": "r²SCAN+rVV10, with Löwdin's projections of the states", "program": "our DFT code", "known_error": "In our tests on 61 crystals, our DFT code and VASP agreed within 0.05 eV on a centre and 1 point on a share nine times in ten, but another choice of orbitals often changes a share by 10 to 60% of itself, and typically moves a centre by 0.1 eV, or by 0.3 for an early metal's d and 0.7 for a metal's p."}, "notes": ["Our DFT code projects the states on free atoms' orbitals, made orthogonal by Löwdin's method, and our own script averages over energy, so counts and shares are approximate.", "A shell's centre is the mean energy of the middle 80% of its filled states, over all its element's atoms, and its marks are the means around their 10% and 90% points. Its count includes its share of the bonds, so a formally empty shell has one too.", "Energies are from the valence-band top, and states are counted down to −17 eV. A shell may have gaps between its marks, so its centre is a mean and needn't be a level. Weight in a distant band can pull a mark far out, and the centre too.", "The shares of the highest filled and the lowest empty state are means over any states that are degenerate with them. Those within 0.3 eV can differ, since a flatter band nearby can outweigh that state.", "These states are calculated without spin–orbit coupling, which would split Br 4p and Hg 5d.", "The remaining notes are on the crystal's structure and ground state.", "The gap of a halide in r²SCAN+rVV10 is typically 25 to 35% too narrow, by our tests."], "caution": "Some of these results are doubtful; see the notes after them.", "structure": {"cell": {"a": 8.118, "b": 12.317, "c": 4.579}, "sites": [["K", "4g", 0.0932, 0.3213, 0], ["Hg", "2b", 0, 0, 0.5], ["Br", "4g", 0.2298, 0.0604, 0], ["Br", "4h", 0.1211, 0.8049, 0.5]], "relaxed_in": "r²SCAN+rVV10", "starting_structure": "a guess, made by putting other elements into another crystal's structure, and relaxing or resizing it with learned potentials"}, "values": {"filled_shells": {"K 3p": {"electrons_per_atom": 6.0, "centre_eV": -12.22, "lower_mark_eV": -12.3, "upper_mark_eV": -12.1}, "Hg 5d": {"electrons_per_atom": 10.0, "centre_eV": -5.58, "lower_mark_eV": -6.1, "upper_mark_eV": -4.6}, "Br 4p": {"electrons_per_atom": 5.7, "centre_eV": -1.46, "lower_mark_eV": -3.1, "upper_mark_eV": -0.5}}, "shares_within_0.3_eV_of_the_valence_band_top_percent": {"Br 4p": 90, "Hg 5d": 9, "the rest": 2}, "shares_within_0.3_eV_of_the_conduction_band_bottom_percent": {"Br 4p": 33, "Hg 5d": 1, "the rest": 65}, "shares_of_the_highest_filled_state_percent": {"Br 4p": 89, "Hg 5d": 9, "the rest": 1}, "shares_of_the_lowest_empty_state_percent": {"Br 4p": 29, "Hg 5d": 2, "the rest": 69}}, "ground_state": {"method": "r²SCAN+rVV10", "program": "our DFT code", "energy_above_hull_meV_per_atom": 11, "magnetic_order": "none"}, "notes_on_the_results": {"notes": ["The highest energy at which K 3p holds most of the states is −12.06 eV, and the next band begins 5.90 eV above that.", "The rest of the states lies in shells that aren't named, such as most elements' outer s, or in no orbital, as between the atoms. At the conduction-band bottom it is so large that the named shells are a poor description. Most metals' empty p shells aren't projected on, so their neighbours' counts and shares take in part of that weight."]}, "run_times": {"this_property": ["Our DFT code, r²SCAN+rVV10 single point with density of states (14 atoms, 54 k-points, 420-point k-mesh for the density of states): 35 s on 16 vCPUs (Intel Xeon)."]}}